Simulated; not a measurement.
{"formula": "BaAl2SiS6", "space_group": "P1", "property": "orbital make-up of the electronic states", "method": {"name": "r²SCAN, with Löwdin's projections of the states", "program": "our DFT code", "known_error": "In our tests on 61 crystals, our DFT code and VASP agreed within 0.05 eV on a centre and 1 point on a share nine times in ten, but another choice of orbitals often changes a share by 10 to 60% of itself, and typically moves a centre by 0.1 eV, or by 0.3 for an early metal's d and 0.7 for a metal's p."}, "notes": ["Our DFT code projects the states on free atoms' orbitals, made orthogonal by Löwdin's method, and our own script averages over energy, so counts and shares are approximate.", "A shell's centre is the mean energy of the middle 80% of its filled states, over all its element's atoms, and its marks are the means around their 10% and 90% points. Its count includes its share of the bonds, so a formally empty shell has one too.", "Energies are from the valence-band top, and states are counted down to −17 eV. A shell may have gaps between its marks, so its centre is a mean and needn't be a level. Weight in a distant band can pull a mark far out, and the centre too.", "The shares of the highest filled and the lowest empty state are means over any states that are degenerate with them. Those within 0.3 eV can differ, since a flatter band nearby can outweigh that state.", "The rest of the states lies in shells that aren't named, such as most elements' outer s, or in no orbital, as between the atoms. Most metals' empty p shells aren't projected on, so their neighbours' counts and shares take in part of that weight.", "The empty d shell of Ba is projected on for the shares, and not for the counts.", "The d shell of Ba is wide enough to take in part of the neighbours' states, so its weight in the filled states can be too high.", "These states are calculated without spin–orbit coupling, which would split Ba 5p.", "The remaining notes are on the crystal's structure and ground state.", "The gap in r²SCAN is typically 20 to 30% too narrow, by our tests."], "structure": {"cell": {"a": 6.157, "b": 6.241, "c": 6.398, "alpha": 99.28, "beta": 103.82, "gamma": 98.17}, "sites": [["Ba", "1a", 0, 0, 0], ["Al", "1a", 0.5247, 0.3865, 0.8238], ["Al", "1a", 0.7869, 0.5255, 0.4163], ["Si", "1a", 0.3699, 0.8133, 0.556], ["S", "1a", 0.1092, 0.5936, 0.2998], ["S", "1a", 0.2458, 0.1172, 0.5817], ["S", "1a", 0.4219, 0.7231, 0.8681], ["S", "1a", 0.5653, 0.2629, 0.1372], ["S", "1a", 0.6788, 0.858, 0.4637], ["S", "1a", 0.8582, 0.4332, 0.7454]], "relaxed_in": "r²SCAN", "starting_structure": "a guess, made by putting other elements into another crystal's structure, and relaxing or resizing it with learned potentials"}, "values": {"filled_shells": {"Ba 5p": {"electrons_per_atom": 6.0, "centre_eV": -12.21, "lower_mark_eV": -12.7, "upper_mark_eV": -11.7}, "Al 3p": {"electrons_per_atom": 1.6, "centre_eV": null, "lower_mark_eV": null, "upper_mark_eV": -1.4}, "Si 3p": {"electrons_per_atom": 2.2, "centre_eV": null, "lower_mark_eV": null, "upper_mark_eV": -2.4}, "S 3p": {"electrons_per_atom": 4.8, "centre_eV": -1.96, "lower_mark_eV": -4.8, "upper_mark_eV": -0.4}}, "shares_within_0.3_eV_of_the_valence_band_top_percent": {"S 3p": 93, "Ba 5d": 3, "Al 3p": 1, "the rest": 3}, "shares_within_0.3_eV_of_the_conduction_band_bottom_percent": {"Ba 5d": 34, "Al 3p": 23, "Si 3p": 10, "S 3p": 8, "the rest": 25}, "shares_of_the_highest_filled_state_percent": {"S 3p": 94, "Ba 5d": 3, "Al 3p": 1, "the rest": 2}, "shares_of_the_lowest_empty_state_percent": {"Ba 5d": 35, "Al 3p": 25, "Si 3p": 9, "S 3p": 7, "the rest": 24}}, "ground_state": {"method": "r²SCAN", "program": "our DFT code", "energy_above_hull_meV_per_atom": 0, "magnetic_order": "none"}, "notes_on_the_results": {"notes": ["Part of Al 3p lies far down, among the s bands, which pull its lower mark down to −12.6 eV, and can pull its centre too, which comes out at −6.04 eV, so neither is given as a value.", "Part of Si 3p lies far down, among the s bands, which pull its lower mark down to −12.5 eV, and can pull its centre too, which comes out at −6.44 eV, so neither is given as a value.", "The highest energy at which Ba 5p holds most of the states is −12.10 eV, with no empty range between that and the next filled states."]}, "run_times": {"this_property": ["Our DFT code, r²SCAN single point with density of states, 2 runs (10 atoms, 80 k-points, 810-point k-mesh for the density of states): 40 to 47 s each on 16 vCPUs (AMD EPYC).", "Of these, the runs added for the analysis of the shells (methods run: r²SCAN) used 11 vCPU-minutes.", "Of these, the runs added for the analysis of the band edges (methods run: r²SCAN) used 13 vCPU-minutes.", "A calculation may also rest on runs that weren't added for it."]}}